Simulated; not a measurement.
{"material": "P-42m AgIn₅Se₈(001) on C2/m Sb₂AsS₂(20-1)", "family": "junctions of semiconductors and insulators", "design": {"substrate": "Sb2AsS2", "film": "AgIn5Se8", "fit": 1}, "method": "One abrupt interface between two stoichiometric slabs in vacuum, at 0 K, with the film strained to the substrate. Indices are on the axes of each space group's standard setting. Each crystal was relaxed beforehand in r²SCAN+rVV10 in VASP. The learned potential PET-MAD ranked its faces and endings, and with D3 chose the arrangement, and but for magnetic metals and some other magnets set the film's thinning and inner displacements and each slab's far face, which DFT holds as they are. r²SCAN+rVV10 in our DFT code (PAW, 480 eV, dipole correction) relaxed up to 6 Å on each side of the interface, and the same atoms of each slab alone, for up to three pairs of endings. The values are those of the pair with the highest work of separation less the cost of its two cuts, which is the potential's less what the bare slabs gain in DFT. Band edges are those of the unstrained bulk crystals in HSE06, plus any spin–orbit shift from r²SCAN in VASP, lined up by the atoms' potentials in each slab's middle, and followed to the interface along any field there.", "check_against_measurements": {"summary": "The valence offsets were compared with published measurements on 103 pairs, whatever face was measured, and the conduction offsets on 40, many of them derived from measured gaps. They were 0.91 and 0.93 eV off (root mean square). Half of the valence offsets were within 0.38 eV, but 19 missed by over 1 eV, and the worst by 3.9 eV. Sorted afterwards, those with a face that is said to be made neutral by a partly filled plane, or with a warning of a field, did no better than predicting no change, and those with a gap of over 6 eV were about 1.2 eV off. The work and the dipole are unchecked. About a fifth of the library was added after this comparison: most of its magnets, ordered alloys and semimetals, every crystal of over 24 atoms, and those with Pr, Nd or a noble gas.", "properties": {"valence offset": {"bar": "missed, with a mean error in a change of 0.92 eV, against a bar of 0.35 and 1.76 for predicting no change", "least_change_taken_as_resolved": "0.95 eV"}, "conduction offset": {"bar": "missed, with a mean error in a change of 0.70 eV, against a bar of 0.35 and 1.42 for predicting no change", "least_change_taken_as_resolved": "0.95 eV"}}}, "known_limit": "Our DFT code often warns that a k-mesh, which is shifted off Γ, lacks the crystal's symmetry. For 107 bulk crystals with that warning, the HSE06 gaps were within 0.1 eV of VASP's. Its effect on the slabs is untested.", "warnings": ["Nothing tests how far the two crystals would react in time, or whether this interface could be grown. Other faces, endings or oxygen contents can give very different values."], "caution": "Some of these results are doubtful; see the notes after them.", "substrate": {"formula": "Sb2AsS2", "space_group": "C2/m", "lattice_lengths_A": [10.871, 3.943, 12.561], "face": "(20-1)", "cells_in_the_ending": 1, "outer_planes_before_relaxing": "Sb₂AsS, S at 0.5 Å, SbAsS₂ at 2.6 Å, Sb at 2.9 Å", "on_the_relaxed_bare_face": "each element's outermost atom lies at a depth of 0.0 Å for Sb, 0.2 Å for S and 0.2 Å for As", "hse06_gap_eV": 0.61, "r2scan_rvv10_gap_without_spin_orbit_coupling_eV": 0.35, "spin_orbit_coupling_included": true, "bare_ionisation_energy_eV": 4.52, "bare_electron_affinity_eV": 3.92}, "film": {"formula": "AgIn5Se8", "space_group": "P-42m", "lattice_lengths_A": [5.809, 5.809, 11.733], "face": "(001)", "cells_in_the_ending": 2, "outer_planes_before_relaxing": "Ag, Se₄ at 1.4 Å, In₄ at 2.9 Å", "on_the_relaxed_bare_face": "each element's outermost atom lies at a depth of 0.0 Å for Ag, 0.1 Å for Se and 1.6 Å for In", "note": "The lattice lengths are the unstrained crystal's, and the bare levels the strained film's.", "hse06_gap_eV": 1.18, "r2scan_rvv10_gap_without_spin_orbit_coupling_eV": 0.64, "spin_orbit_coupling_included": true, "bare_ionisation_energy_eV": 6.02, "bare_electron_affinity_eV": 4.84}, "fit": "4 cells of AgIn₅Se₈(001) on 3 of Sb₂AsS₂(20-1), with [100] along [010], in 135.3 Å² and 262 atoms; the film is strained by +1.8% and −1.6% in the plane and +0.1% along its normal", "values": {"valence_offset_eV": -0.85, "conduction_offset_eV": -0.27, "work_of_separation_J_per_m2": 0.41, "shortest_distance_across_A": 2.62, "interface_dipole_eV": 0.65, "alignment": "staggered (type II), with the lower conduction edge in AgIn₅Se₈ and the higher valence edge in Sb₂AsS₂"}, "standard_errors": {}, "definitions": {"valence_offset_eV": "The film's valence edge less the substrate's.", "conduction_offset_eV": "The film's conduction edge less the substrate's.", "work_of_separation_J_per_m2": "The energy to part the interface into two relaxed slabs, with the film still strained.", "shortest_distance_across_A": "The shortest distance between an atom of the substrate and one of the film.", "interface_dipole_eV": "How far joining raises the film's levels against the substrate's, from where a common vacuum level puts them."}, "search": ["the learned potential PET-MAD, with D3's dispersion, relaxed 32 placings, and has a work of separation of 0.42 J/m² for this one", "Sb₂AsS₂ ends, before relaxing and in one cell of its face, in Sb₂AsS, S at 0.5 Å, SbAsS₂ at 2.6 Å, Sb at 2.9 Å", "AgIn₅Se₈(001) is made neutral by a partly filled outer plane, and ends, before relaxing and in 2 cells of its face, in Ag, Se₄ at 1.4 Å, In₄ at 2.9 Å"], "other_endings": [], "bonding": "shortest distance across 2.62 Å (Ag–S, the film's atom first); contacts within 1.17 times their covalent radii and 0.7 Å of both atoms' shortest: Ag–S 1.5 per nm² at 2.62–2.70 Å, Ag–As 1.5 per nm² at 2.65–2.68 Å", "structure": {"cell_A": [[-11.83, 0.0, 0.0], [-5.915, -11.437, 0.0], [0.0, 0.0, 64.0]], "symbols": "Sb S As Sb S S Sb As S Sb Sb S As Sb S S Sb As S Sb Sb S As Sb S S Sb As S Sb Sb S As Sb S S Sb As S Sb Sb S As Sb S S Sb As S Sb Sb S As Sb S S Sb As S Sb Sb S As Sb S S Sb As S Sb Sb S As Sb S S Sb As S Sb Sb S As Sb S S Sb As S Sb Sb S As Sb S S Sb As S Sb Sb S As Sb S S Sb As S Sb Sb S As Sb S S Sb As S Sb Sb S As Sb S S Sb As S Sb Sb S As Sb S S Sb As S Sb Sb S As Sb S S Sb As S Sb Ag Se Se Se Se In In In In Se Se Se Se In In Se Se Se Se In In In In Se Se Se Se Ag Ag Se Se Se Se In In In In Se Se Se Se In In Se Se Se Se In In In In Se Se Se Se Ag Ag Se Se Se Se In In In In Se Se Se Se In In Se Se Se Se In In In In Se Se Se Se Ag Ag Se Se Se Se In In In In Se Se Se Se In In Se Se Se Se In In In In Se Se Se Se Ag", "substrate_atoms": 150, "positions_from_the_learned_potential_A": [[-11.84, -8.2, 7.73], [-13.8, -11.09, 7.91], [-13.81, -6.39, 7.93], [-1.97, -1.64, 7.92], [-11.83, -3.49, 8.17], [-11.83, -8.93, 10.08], [-13.8, -10.78, 10.32], [-13.81, -6.03, 10.32], [-1.97, -1.34, 10.35], [-11.84, -4.21, 10.55], [-13.8, -8.1, 13.1], [-11.83, -11.0, 13.34], [-11.83, -6.28, 13.35], [-11.83, -1.57, 13.36], [-1.97, -3.41, 13.62], [-13.8, -8.81, 15.5], [-11.83, -10.66, 15.76], [-11.83, -5.95, 15.77], [-11.83, -1.23, 15.78], [-13.8, -4.12, 16.02], [-11.83, -7.99, 18.54], [-13.8, -10.88, 18.78], [-13.8, -6.17, 18.79], [-1.97, -1.45, 18.79], [-11.83, -3.3, 19.05], [-11.83, -8.7, 20.94], [-13.8, -10.55, 21.2], [-13.8, -5.83, 21.2], [-1.97, -1.12, 21.21], [-11.83, -4.01, 21.45], [-13.8, -7.88, 23.97], [-11.83, -10.77, 24.21], [-11.83, -6.05, 24.22], [-11.83, -1.34, 24.23], [-1.97, -3.19, 24.49], [-13.8, -8.59, 26.37], [-11.83, -10.43, 26.63], [-11.83, -5.72, 26.64], [-11.83, -1.0, 26.65], [-13.8, -3.9, 26.89], [-11.82, -7.77, 29.5], [-13.81, -10.67, 29.68], [-13.81, -5.96, 29.67], [-1.94, -1.24, 29.59], [-11.83, -3.09, 29.9], [-11.82, -8.56, 31.88], [-13.78, -10.5, 32.14], [-13.83, -5.56, 32.06], [-1.96, -0.96, 32.02], [-11.88, -3.71, 32.3], [-7.89, -8.2, 7.73], [-9.86, -11.09, 7.91], [-9.86, -6.39, 7.93], [-9.86, -1.64, 7.92], [-7.89, -3.49, 8.17], [-7.89, -8.93, 10.08], [-9.86, -10.78, 10.32], [-9.86, -6.03, 10.32], [-9.86, -1.34, 10.35], [-7.89, -4.21, 10.55], [-9.86, -8.1, 13.1], [-7.89, -11.0, 13.34], [-7.89, -6.28, 13.35], [-7.89, -1.57, 13.36], [-9.86, -3.41, 13.62], [-9.86, -8.81, 15.5], [-7.89, -10.66, 15.76], [-7.89, -5.95, 15.77], [-7.89, -1.23, 15.78], [-9.86, -4.12, 16.02], [-7.89, -7.99, 18.54], [-9.86, -10.88, 18.78], [-9.86, -6.17, 18.79], [-9.86, -1.45, 18.79], [-7.89, -3.3, 19.05], [-7.89, -8.7, 20.94], [-9.86, -10.55, 21.2], [-9.86, -5.83, 21.2], [-9.86, -1.12, 21.21], [-7.89, -4.01, 21.45], [-9.86, -7.88, 23.97], [-7.89, -10.77, 24.21], [-7.89, -6.05, 24.22], [-7.89, -1.34, 24.23], [-9.86, -3.19, 24.49], [-9.86, -8.59, 26.37], [-7.89, -10.43, 26.63], [-7.89, -5.72, 26.64], [-7.89, -1.0, 26.65], [-9.86, -3.9, 26.89], [-7.9, -7.81, 29.49], [-9.86, -10.68, 29.63], [-9.85, -5.97, 29.75], [-9.82, -1.24, 29.66], [-7.88, -3.1, 29.9], [-7.88, -8.54, 31.87], [-9.82, -10.43, 32.07], [-9.86, -5.51, 32.15], [-9.84, -0.98, 32.1], [-7.86, -3.7, 32.32], [-15.78, -8.2, 7.73], [-5.92, -11.09, 7.91], [-5.92, -6.39, 7.93], [-5.91, -1.64, 7.92], [-3.94, -3.49, 8.17], [-15.77, -8.93, 10.08], [-5.92, -10.78, 10.32], [-5.92, -6.03, 10.32], [-5.91, -1.34, 10.35], [-3.95, -4.21, 10.55], [-5.92, -8.1, 13.1], [-15.77, -11.0, 13.34], [-3.94, -6.28, 13.35], [-3.94, -1.57, 13.36], [-5.92, -3.41, 13.62], [-5.92, -8.81, 15.5], [-15.77, -10.66, 15.76], [-3.94, -5.95, 15.77], [-3.94, -1.23, 15.78], [-5.92, -4.12, 16.02], [-15.77, -7.99, 18.54], [-5.92, -10.88, 18.78], [-5.92, -6.17, 18.79], [-5.92, -1.45, 18.79], [-3.94, -3.3, 19.05], [-15.77, -8.7, 20.94], [-5.92, -10.55, 21.2], [-5.92, -5.83, 21.2], [-5.92, -1.12, 21.21], [-3.94, -4.01, 21.45], [-5.92, -7.88, 23.97], [-15.77, -10.77, 24.21], [-3.94, -6.05, 24.22], [-3.94, -1.34, 24.23], [-5.92, -3.19, 24.49], [-5.92, -8.59, 26.37], [-15.77, -10.43, 26.63], [-3.94, -5.72, 26.64], [-3.94, -1.0, 26.65], [-5.92, -3.9, 26.89], [-15.77, -7.8, 29.42], [-5.89, -10.68, 29.64], [-5.91, -5.99, 29.61], [-5.91, -1.21, 29.59], [-3.94, -3.07, 29.71], [-15.79, -8.55, 31.79], [-5.94, -10.43, 32.08], [-5.88, -5.51, 31.98], [-5.91, -0.96, 32.03], [-3.91, -3.65, 32.13], [-5.16, -1.7, 56.27], [-9.33, -11.42, 56.07], [-6.62, -8.83, 56.13], [-9.6, -6.01, 56.13], [-6.9, -3.42, 56.07], [-2.2, -1.7, 54.54], [-11.09, -10.16, 54.56], [-8.11, -7.42, 54.63], [-11.05, -4.67, 54.56], [-0.57, -0.39, 52.9], [-9.69, -8.68, 52.87], [-6.54, -6.16, 52.87], [-9.75, -3.01, 52.9], [-8.11, -10.28, 51.57], [-8.11, -4.56, 51.57], [-3.81, -0.42, 50.26], [-6.51, -8.69, 50.26], [-9.72, -6.14, 50.26], [-6.51, -2.98, 50.26], [-11.07, -10.28, 48.59], [-2.2, -1.7, 48.57], [-11.07, -4.56, 48.59], [-8.12, -7.42, 48.57], [-0.86, -0.12, 47.06], [-9.46, -9.0, 47.06], [-6.77, -5.84, 47.06], [-9.46, -3.28, 47.06], [-5.15, -1.69, 45.69], [-11.07, -7.41, 45.69], [-3.53, -0.11, 44.32], [-6.77, -8.99, 44.32], [-9.45, -5.83, 44.32], [-6.77, -3.27, 44.32], [-2.2, -1.7, 42.81], [-11.07, -10.27, 42.81], [-8.11, -7.42, 42.81], [-11.07, -4.56, 42.81], [-0.58, -0.41, 41.13], [-9.73, -8.7, 41.13], [-6.49, -6.13, 41.13], [-9.73, -2.99, 41.13], [-8.11, -10.28, 39.81], [-8.11, -4.56, 39.81], [-3.79, -0.39, 38.46], [-6.5, -8.72, 38.46], [-9.72, -6.14, 38.49], [-6.55, -2.97, 38.48], [-11.1, -10.31, 36.79], [-2.18, -1.7, 36.77], [-11.04, -4.5, 36.86], [-8.12, -7.42, 36.81], [-0.68, -0.31, 35.25], [-9.45, -8.99, 35.28], [-6.77, -5.82, 35.33], [-9.63, -3.12, 35.27], [-10.87, -7.22, 33.96], [-11.08, -1.7, 56.27], [-15.25, -11.42, 56.07], [-12.54, -8.83, 56.13], [-3.69, -6.01, 56.13], [-12.81, -3.42, 56.07], [-8.12, -1.7, 54.54], [-17.01, -10.16, 54.56], [-14.03, -7.42, 54.63], [-5.14, -4.67, 54.56], [-6.48, -0.39, 52.9], [-15.6, -8.68, 52.87], [-12.45, -6.16, 52.87], [-3.83, -3.01, 52.9], [-14.03, -10.28, 51.57], [-14.03, -4.56, 51.57], [-9.72, -0.42, 50.26], [-12.42, -8.69, 50.26], [-3.81, -6.14, 50.26], [-12.42, -2.98, 50.26], [-16.99, -10.28, 48.59], [-8.12, -1.7, 48.57], [-5.16, -4.56, 48.59], [-14.03, -7.42, 48.57], [-6.77, -0.12, 47.06], [-15.37, -9.0, 47.06], [-12.69, -5.84, 47.06], [-3.54, -3.28, 47.06], [-11.07, -1.69, 45.69], [-5.15, -7.41, 45.69], [-9.45, -0.11, 44.32], [-12.68, -8.99, 44.32], [-3.53, -5.83, 44.32], [-12.68, -3.27, 44.32], [-8.11, -1.7, 42.81], [-16.98, -10.27, 42.81], [-14.03, -7.42, 42.81], [-5.15, -4.56, 42.81], [-6.49, -0.41, 41.13], [-15.64, -8.7, 41.13], [-12.41, -6.13, 41.13], [-3.81, -2.99, 41.13], [-14.03, -10.28, 39.81], [-14.03, -4.56, 39.81], [-9.69, -0.4, 38.44], [-12.43, -8.71, 38.44], [-3.79, -6.15, 38.47], [-12.44, -2.97, 38.5], [-17.02, -10.32, 36.79], [-8.11, -1.7, 36.73], [-5.15, -4.53, 36.87], [-14.02, -7.41, 36.78], [-6.61, -0.28, 35.23], [-15.41, -8.96, 35.27], [-12.64, -5.81, 35.32], [-3.7, -3.14, 35.33], [-5.06, -7.24, 33.86]], "relaxed_positions_A": [[-11.84, -8.2, 7.73], [-13.8, -11.09, 7.91], [-13.81, -6.39, 7.93], [-1.97, -1.64, 7.92], [-11.83, -3.49, 8.17], [-11.83, -8.93, 10.08], [-13.8, -10.78, 10.32], [-13.81, -6.03, 10.32], [-1.97, -1.34, 10.35], [-11.84, -4.21, 10.55], [-13.8, -8.1, 13.1], [-11.83, -11.0, 13.34], [-11.83, -6.28, 13.35], [-11.83, -1.57, 13.36], [-1.97, -3.41, 13.62], [-13.8, -8.81, 15.5], [-11.83, -10.66, 15.76], [-11.83, -5.95, 15.77], [-11.83, -1.23, 15.78], [-13.8, -4.12, 16.02], [-11.83, -7.99, 18.54], [-13.8, -10.88, 18.78], [-13.8, -6.17, 18.79], [-1.97, -1.45, 18.79], [-11.83, -3.3, 19.05], [-11.83, -8.7, 20.94], [-13.8, -10.55, 21.2], [-13.8, -5.83, 21.2], [-1.97, -1.12, 21.21], [-11.83, -4.01, 21.45], [-13.8, -7.88, 23.97], [-11.83, -10.77, 24.21], [-11.83, -6.05, 24.22], [-11.83, -1.34, 24.23], [-1.97, -3.19, 24.49], [-13.8, -8.59, 26.37], [-11.83, -10.43, 26.63], [-11.83, -5.72, 26.64], [-11.83, -1.0, 26.65], [-13.8, -3.9, 26.89], [-11.82, -7.76, 29.5], [-13.8, -10.68, 29.69], [-13.8, -5.95, 29.67], [-1.95, -1.21, 29.6], [-11.83, -3.08, 29.93], [-11.83, -8.56, 31.88], [-13.8, -10.5, 32.14], [-13.83, -5.59, 32.07], [-1.97, -0.94, 32.04], [-11.89, -3.73, 32.32], [-7.89, -8.2, 7.73], [-9.86, -11.09, 7.91], [-9.86, -6.39, 7.93], [-9.86, -1.64, 7.92], [-7.89, -3.49, 8.17], [-7.89, -8.93, 10.08], [-9.86, -10.78, 10.32], [-9.86, -6.03, 10.32], [-9.86, -1.34, 10.35], [-7.89, -4.21, 10.55], [-9.86, -8.1, 13.1], [-7.89, -11.0, 13.34], [-7.89, -6.28, 13.35], [-7.89, -1.57, 13.36], [-9.86, -3.41, 13.62], [-9.86, -8.81, 15.5], [-7.89, -10.66, 15.76], [-7.89, -5.95, 15.77], [-7.89, -1.23, 15.78], [-9.86, -4.12, 16.02], [-7.89, -7.99, 18.54], [-9.86, -10.88, 18.78], [-9.86, -6.17, 18.79], [-9.86, -1.45, 18.79], [-7.89, -3.3, 19.05], [-7.89, -8.7, 20.94], [-9.86, -10.55, 21.2], [-9.86, -5.83, 21.2], [-9.86, -1.12, 21.21], [-7.89, -4.01, 21.45], [-9.86, -7.88, 23.97], [-7.89, -10.77, 24.21], [-7.89, -6.05, 24.22], [-7.89, -1.34, 24.23], [-9.86, -3.19, 24.49], [-9.86, -8.59, 26.37], [-7.89, -10.43, 26.63], [-7.89, -5.72, 26.64], [-7.89, -1.0, 26.65], [-9.86, -3.9, 26.89], [-7.9, -7.79, 29.5], [-9.86, -10.68, 29.66], [-9.85, -5.95, 29.77], [-9.84, -1.24, 29.67], [-7.88, -3.09, 29.92], [-7.87, -8.53, 31.89], [-9.83, -10.43, 32.1], [-9.85, -5.49, 32.17], [-9.84, -0.98, 32.1], [-7.83, -3.7, 32.33], [-15.78, -8.2, 7.73], [-5.92, -11.09, 7.91], [-5.92, -6.39, 7.93], [-5.91, -1.64, 7.92], [-3.94, -3.49, 8.17], [-15.77, -8.93, 10.08], [-5.92, -10.78, 10.32], [-5.92, -6.03, 10.32], [-5.91, -1.34, 10.35], [-3.95, -4.21, 10.55], [-5.92, -8.1, 13.1], [-15.77, -11.0, 13.34], [-3.94, -6.28, 13.35], [-3.94, -1.57, 13.36], [-5.92, -3.41, 13.62], [-5.92, -8.81, 15.5], [-15.77, -10.66, 15.76], [-3.94, -5.95, 15.77], [-3.94, -1.23, 15.78], [-5.92, -4.12, 16.02], [-15.77, -7.99, 18.54], [-5.92, -10.88, 18.78], [-5.92, -6.17, 18.79], [-5.92, -1.45, 18.79], [-3.94, -3.3, 19.05], [-15.77, -8.7, 20.94], [-5.92, -10.55, 21.2], [-5.92, -5.83, 21.2], [-5.92, -1.12, 21.21], [-3.94, -4.01, 21.45], [-5.92, -7.88, 23.97], [-15.77, -10.77, 24.21], [-3.94, -6.05, 24.22], [-3.94, -1.34, 24.23], [-5.92, -3.19, 24.49], [-5.92, -8.59, 26.37], [-15.77, -10.43, 26.63], [-3.94, -5.72, 26.64], [-3.94, -1.0, 26.65], [-5.92, -3.9, 26.89], [-15.75, -7.78, 29.4], [-5.9, -10.68, 29.66], [-5.92, -5.97, 29.61], [-5.92, -1.2, 29.59], [-3.93, -3.07, 29.74], [-15.78, -8.56, 31.77], [-5.93, -10.41, 32.09], [-5.87, -5.52, 31.99], [-5.91, -0.96, 32.03], [-3.91, -3.68, 32.13], [-5.17, -1.69, 56.26], [-9.34, -11.41, 56.06], [-6.63, -8.82, 56.12], [-9.61, -6.0, 56.12], [-6.9, -3.41, 56.06], [-2.21, -1.69, 54.54], [-11.1, -10.15, 54.55], [-8.12, -7.41, 54.62], [-11.06, -4.66, 54.55], [-0.57, -0.38, 52.89], [-9.7, -8.67, 52.86], [-6.54, -6.15, 52.86], [-9.75, -3.0, 52.89], [-8.12, -10.27, 51.56], [-8.12, -4.55, 51.56], [-3.82, -0.41, 50.25], [-6.52, -8.68, 50.25], [-9.73, -6.13, 50.25], [-6.52, -2.96, 50.25], [-11.08, -10.26, 48.58], [-2.21, -1.69, 48.56], [-11.08, -4.55, 48.58], [-8.12, -7.41, 48.56], [-0.87, -0.11, 47.05], [-9.47, -8.98, 47.05], [-6.78, -5.83, 47.05], [-9.47, -3.27, 47.05], [-5.16, -1.68, 45.68], [-11.07, -7.4, 45.68], [-3.54, -0.1, 44.31], [-6.78, -8.98, 44.32], [-9.45, -5.82, 44.31], [-6.78, -3.26, 44.32], [-2.21, -1.69, 42.8], [-11.08, -10.26, 42.8], [-8.12, -7.41, 42.8], [-11.08, -4.54, 42.8], [-0.58, -0.4, 41.12], [-9.73, -8.69, 41.12], [-6.5, -6.12, 41.12], [-9.73, -2.97, 41.12], [-8.12, -10.27, 39.8], [-8.12, -4.55, 39.8], [-3.79, -0.39, 38.47], [-6.5, -8.7, 38.48], [-9.74, -6.13, 38.51], [-6.55, -2.95, 38.51], [-11.1, -10.3, 36.79], [-2.18, -1.69, 36.78], [-11.05, -4.5, 36.86], [-8.13, -7.41, 36.84], [-0.7, -0.28, 35.25], [-9.46, -8.97, 35.29], [-6.77, -5.83, 35.36], [-9.65, -3.1, 35.28], [-10.87, -7.22, 33.91], [-11.08, -1.69, 56.26], [-15.25, -11.41, 56.06], [-12.55, -8.82, 56.12], [-3.7, -6.0, 56.12], [-12.82, -3.41, 56.06], [-8.12, -1.69, 54.54], [-17.01, -10.15, 54.55], [-14.04, -7.41, 54.62], [-5.14, -4.66, 54.55], [-6.49, -0.38, 52.89], [-15.61, -8.67, 52.86], [-12.46, -6.15, 52.86], [-3.84, -3.0, 52.89], [-14.04, -10.27, 51.56], [-14.04, -4.55, 51.56], [-9.73, -0.41, 50.25], [-12.43, -8.68, 50.25], [-3.82, -6.13, 50.25], [-12.43, -2.96, 50.25], [-16.99, -10.26, 48.58], [-8.12, -1.69, 48.56], [-5.16, -4.55, 48.58], [-14.04, -7.41, 48.56], [-6.78, -0.11, 47.05], [-15.38, -8.98, 47.05], [-12.7, -5.83, 47.05], [-3.55, -3.27, 47.05], [-11.07, -1.68, 45.68], [-5.16, -7.4, 45.68], [-9.45, -0.1, 44.31], [-12.69, -8.98, 44.32], [-3.54, -5.82, 44.31], [-12.69, -3.26, 44.32], [-8.12, -1.69, 42.8], [-16.99, -10.26, 42.8], [-14.04, -7.41, 42.8], [-5.16, -4.54, 42.8], [-6.5, -0.4, 41.12], [-15.65, -8.69, 41.12], [-12.42, -6.12, 41.12], [-3.82, -2.97, 41.12], [-14.04, -10.27, 39.8], [-14.04, -4.55, 39.8], [-9.7, -0.4, 38.46], [-12.42, -8.7, 38.46], [-3.8, -6.15, 38.49], [-12.44, -2.96, 38.52], [-17.02, -10.31, 36.8], [-8.12, -1.69, 36.74], [-5.15, -4.52, 36.88], [-14.03, -7.41, 36.79], [-6.6, -0.29, 35.25], [-15.42, -8.96, 35.28], [-12.63, -5.83, 35.32], [-3.7, -3.13, 35.33], [-5.05, -7.26, 33.85]], "largest_force_eV_per_A": 0.03}, "notes_on_the_results": {"warnings": ["AgIn₅Se₈'s bare levels, and so the dipole, are those of its partly filled plane, and may be far from a real surface's. So may the line-up, where the crystals hardly bond."]}, "run_times": ["structure search with the learned potential PET-MAD and D3 (262 atoms): 558 s on 16 vCPUs (AMD EPYC).", "r²SCAN+rVV10 potentials and edges of a bulk crystal in our DFT code, 2 runs (10 to 14 atoms): 7 s each on 16 vCPUs (AMD EPYC).", "HSE06 band edges of a bulk crystal in our DFT code, 2 runs (10 to 14 atoms): 13 to 17 s each on 16 vCPUs (AMD EPYC).", "r²SCAN+rVV10 relaxation of a slab in our DFT code, 3 runs (112 to 262 atoms): 114 to 1,088 s each on 16 vCPUs (AMD EPYC, Intel Xeon).", "r²SCAN+rVV10 single point of a slab in our DFT code, 3 runs (112 to 262 atoms): 106 to 414 s each on 16 vCPUs (AMD EPYC, Intel Xeon)."]}